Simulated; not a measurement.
{"series": "On bare Cu₂O(111), one Cu atom takes 1 Cl and then 2 of a neutral base", "what_changes": "the ligand", "about": "These values are gathered from the members' own records, and the series may have further members that aren't given here. A pair of members is compared in the methods that have both. The methods disagree on it if two put it in opposite orders, each by more than any stated margin, and it's otherwise too close to tell if one is within that margin. Signs are counted likewise. A percentage is null where the mean size is within the margin. Agreement between methods doesn't show that they're right.", "quantities": [{"quantity": "the energy to take up the last ligand, in eV", "methods_and_checks": ["A model of a step in thermal atomic layer etching. Materials and reagents are varied systematically, so this pair needn't be a known or workable etch. Each value is the energy of its equation's right side less the left, so a large positive one is a very unfavourable step. What isn't in square brackets is a gas. Each gas is the one written molecule, though some would condense or form dimers, as those of Al and Ga do strongly. Plane-wave PAW DFT, with no zero-point terms. Learned potentials proposed the structures, r²SCAN+rVV10 converged them, and any other method is a single point on those. RPBE has no dispersion term, so can put a state that dispersion binds, as it does a large adsorbed molecule, far too high. This sort of step hasn't been checked against measurements on surfaces. With two or more ligands on the atom, one search alone can miss a far lower form. "], "members": [{"member": "CO", "note": "[Cu with 1 Cl and 1 CO, 1 H] + CO → [Cu with 1 Cl and 2 CO, 1 H]. With 1 Cl and 1 CO, 1 of the surface's own O has changed site. That state's energy includes this, on which the methods can differ much. With 1 Cl and 1 CO, the Cu atom has moved 6.5 Å from its site. In the surface with 1 Cl and 1 CO on its Cu atom and 1 H on its O atoms, the gap has all but closed in r²SCAN+rVV10, and the methods can differ much over that. In r²SCAN+rVV10 another spin of the surface lies within 0.3 eV, which the other methods didn't calculate and may prefer. With 1 Cl and 2 CO, 1 of the surface's own O has changed site. That state's energy includes this, on which the methods can differ much. With 1 Cl and 2 CO, the Cu atom has moved 3.5 Å from its site, and is already partly removed. In the surface with 1 Cl and 2 CO on its Cu atom and 1 H on its O atoms, the gap has all but closed in r²SCAN+rVV10, and the methods can differ much over that. By a learned potential, the surface with 1 Cl and 2 CO on its Cu atom and 1 H on its O atoms is metastable by about 0.3 eV. RPBE and rev-vdW-DF2 are less sure here. Its own record lists a doubt.", "r²SCAN+rVV10": -0.74, "HSE06-D3(BJ)": -0.46, "rev-vdW-DF2": -0.52, "RPBE": -0.1}, {"member": "NH₃", "note": "[Cu with 1 Cl and 1 NH₃, 1 H] + NH₃ → [Cu with 1 Cl and 2 NH₃, 1 H]. With 1 Cl and 1 NH₃, 1 of the surface's own O has changed site. That state's energy includes this, on which the methods can differ much. With 1 Cl and 1 NH₃, the Cu atom has moved 6.5 Å from its site. With 1 Cl and 1 NH₃, a ligand is mainly bonded to a neighbouring Cu atom. In the surface with 1 Cl and 1 NH₃ on its Cu atom and 1 H on its O atoms, the gap has all but closed in r²SCAN+rVV10, and the methods can differ much over that. In r²SCAN+rVV10 another spin of the surface lies within 0.3 eV, which the other methods didn't calculate and may prefer. With 1 Cl and 2 NH₃, 1 of the surface's own O has changed site. That state's energy includes this, on which the methods can differ much. With 1 Cl and 2 NH₃, the Cu atom has moved 5.5 Å from its site, and is already partly removed. With 1 Cl and 2 NH₃, a ligand is mainly bonded to a neighbouring Cu atom. In the surface with 1 Cl and 2 NH₃ on its Cu atom and 1 H on its O atoms, the gap has all but closed in r²SCAN+rVV10, and the methods can differ much over that. By a learned potential, the surface with 1 Cl and 2 NH₃ on its Cu atom and 1 H on its O atoms is metastable by about 0.2 eV. RPBE and rev-vdW-DF2 are less sure here. Its own record lists a doubt.", "r²SCAN+rVV10": -0.57, "HSE06-D3(BJ)": -0.65, "rev-vdW-DF2": -0.64, "RPBE": -0.45}, {"member": "PMe₃", "note": "[Cu with 1 Cl and 1 PMe₃, 1 H] + PMe₃ → [Cu with 1 Cl and 2 PMe₃, 1 H]. With 1 Cl and 1 PMe₃, 1 of the surface's own O has changed site. That state's energy includes this, on which the methods can differ much. With 1 Cl and 1 PMe₃, the Cu atom has moved 6.6 Å from its site. In the surface with 1 Cl and 1 PMe₃ on its Cu atom and 1 H on its O atoms, the gap has all but closed in r²SCAN+rVV10, and the methods can differ much over that. With 1 Cl and 2 PMe₃, 1 of the surface's own O has changed site. That state's energy includes this, on which the methods can differ much. With 1 Cl and 2 PMe₃, the Cu atom has moved 4.9 Å from its site. With 1 Cl and 2 PMe₃, a ligand is mainly bonded to a neighbouring Cu atom. In the surface with 1 Cl and 2 PMe₃ on its Cu atom and 1 H on its O atoms, the gap has all but closed in r²SCAN+rVV10, and the methods can differ much over that. PMe₃ is trimethylphosphine. By a learned potential, the surface with 1 Cl and 2 PMe₃ on its Cu atom and 1 H on its O atoms is metastable by about 0.9 eV. RPBE, rev-vdW-DF2 and r²SCAN+rVV10 on a finer k-mesh are less sure here. Its own record lists a doubt.", "r²SCAN+rVV10": -1.23, "HSE06-D3(BJ)": -1.01, "rev-vdW-DF2": -0.99, "RPBE": 0.08}, {"member": "py", "note": "[Cu with 1 Cl and 1 py, 1 H] + pyridine → [Cu with 1 Cl and 2 py, 1 H]. With 1 Cl and 1 py, 1 of the surface's own O has changed site. That state's energy includes this, on which the methods can differ much. With 1 Cl and 1 py, the Cu atom has moved 6.5 Å from its site. With 1 Cl and 1 py, a ligand is mainly bonded to a neighbouring Cu atom. In the surface with 1 Cl and 1 py on its Cu atom and 1 H on its O atoms, the gap has all but closed in r²SCAN+rVV10, and the methods can differ much over that. In r²SCAN+rVV10 another spin of the surface lies within 0.3 eV, which the other methods didn't calculate and may prefer. With 1 Cl and 2 py, 1 of the surface's own O has changed site. That state's energy includes this, on which the methods can differ much. With 1 Cl and 2 py, the Cu atom has moved 3.2 Å from its site, and is already partly removed. In the surface with 1 Cl and 2 py on its Cu atom and 1 H on its O atoms, the gap has all but closed in r²SCAN+rVV10, and the methods can differ much over that. py is pyridine. HSE06-D3(BJ), RPBE and rev-vdW-DF2 are less sure here. Its own record lists a doubt.", "r²SCAN+rVV10": -0.83, "HSE06-D3(BJ)": -0.72, "rev-vdW-DF2": -0.69, "RPBE": 0.37}], "agreement": {"margin": 0.03, "all methods but RPBE": {"on_each_member's_sign": {"agree": 4, "disagree": 0}, "on_each_pair's_order": {"agree": 5, "disagree": 1}}, "all methods": {"on_each_member's_sign": {"agree": 2, "disagree": 2}, "on_each_pair's_order": {"agree": 1, "disagree": 5}}, "HSE06-D3(BJ) against r²SCAN+rVV10": {"on_each_member's_sign": {"agree": 4, "disagree": 0}, "on_each_pair's_order": {"agree": 5, "disagree": 1}, "mean_difference": 0.132, "mean_absolute_difference_as_percent_of_the_mean_size": 20.5, "mean_absolute_difference_in_changes_between_members_as_percent_of_their_mean_size": 57.5}, "rev-vdW-DF2 against r²SCAN+rVV10": {"on_each_member's_sign": {"agree": 4, "disagree": 0}, "on_each_pair's_order": {"agree": 5, "disagree": 1}, "mean_difference": 0.132, "mean_absolute_difference_as_percent_of_the_mean_size": 19.9, "mean_absolute_difference_in_changes_between_members_as_percent_of_their_mean_size": 48.8}, "RPBE against r²SCAN+rVV10": {"on_each_member's_sign": {"agree": 2, "disagree": 2}, "on_each_pair's_order": {"agree": 1, "disagree": 5}, "mean_difference": 0.818, "mean_absolute_difference_as_percent_of_the_mean_size": 97.0, "mean_absolute_difference_in_changes_between_members_as_percent_of_their_mean_size": 199.5}}}, {"quantity": "the energy for the atom to leave with its ligands, in eV", "methods_and_checks": ["A model of a step in thermal atomic layer etching. Materials and reagents are varied systematically, so this pair needn't be a known or workable etch. Each value is the energy of its equation's right side less the left, so a large positive one is a very unfavourable step. What isn't in square brackets is a gas. Each gas is the one written molecule, though some would condense or form dimers, as those of Al and Ga do strongly. Plane-wave PAW DFT, with no zero-point terms. Learned potentials proposed the structures, r²SCAN+rVV10 converged them, and any other method is a single point on those. RPBE has no dispersion term, so can put a state that dispersion binds, as it does a large adsorbed molecule, far too high. This sort of step hasn't been checked against measurements on surfaces. With two or more ligands on the atom, one search alone can miss a far lower form. "], "members": [{"member": "CO", "note": "[Cu with 1 Cl and 2 CO, 1 H] → [vacancy, 1 H] + CuCl(CO)₂. In r²SCAN+rVV10 another spin of the surface lies within 0.3 eV, which the other methods didn't calculate and may prefer. With 1 Cl and 2 CO, 1 of the surface's own O has changed site. That state's energy includes this, on which the methods can differ much. With 1 Cl and 2 CO, the Cu atom has moved 3.5 Å from its site, and is already partly removed. In the surface with 1 Cl and 2 CO on its Cu atom and 1 H on its O atoms, the gap has all but closed in r²SCAN+rVV10, and the methods can differ much over that. Around the vacancy, 1 of the surface's own O has changed site. That state's energy includes this, on which the methods can differ much. In the surface without its Cu atom and with 1 H in its place, the gap has all but closed in r²SCAN+rVV10, and the methods can differ much over that. By a learned potential, the surface with 1 Cl and 2 CO on its Cu atom and 1 H on its O atoms is metastable by about 0.3 eV. In r²SCAN+rVV10 the vacancy can heal by 0.2 eV. RPBE and rev-vdW-DF2 are less sure here. Its own record lists a doubt.", "r²SCAN+rVV10": 2.77, "HSE06-D3(BJ)": 3.0, "rev-vdW-DF2": 2.24, "RPBE": 1.04}, {"member": "NH₃", "note": "[Cu with 1 Cl and 2 NH₃, 1 H] → [vacancy, 1 H] + CuCl(NH₃)₂. In r²SCAN+rVV10 another spin of the surface lies within 0.3 eV, which the other methods didn't calculate and may prefer. With 1 Cl and 2 NH₃, 1 of the surface's own O has changed site. That state's energy includes this, on which the methods can differ much. With 1 Cl and 2 NH₃, the Cu atom has moved 5.5 Å from its site, and is already partly removed. With 1 Cl and 2 NH₃, a ligand is mainly bonded to a neighbouring Cu atom. In the surface with 1 Cl and 2 NH₃ on its Cu atom and 1 H on its O atoms, the gap has all but closed in r²SCAN+rVV10, and the methods can differ much over that. Around the vacancy, 1 of the surface's own O has changed site. That state's energy includes this, on which the methods can differ much. In the surface without its Cu atom and with 1 H in its place, the gap has all but closed in r²SCAN+rVV10, and the methods can differ much over that. By a learned potential, the surface with 1 Cl and 2 NH₃ on its Cu atom and 1 H on its O atoms is metastable by about 0.2 eV. In r²SCAN+rVV10 the vacancy can heal by 0.2 eV. RPBE and rev-vdW-DF2 are less sure here. Its own record lists a doubt.", "r²SCAN+rVV10": 3.01, "HSE06-D3(BJ)": 3.4, "rev-vdW-DF2": 2.75, "RPBE": 1.85}, {"member": "PMe₃", "note": "[Cu with 1 Cl and 2 PMe₃, 1 H] → [vacancy, 1 H] + CuCl(PMe₃)₂. With 1 Cl and 2 PMe₃, 1 of the surface's own O has changed site. That state's energy includes this, on which the methods can differ much. With 1 Cl and 2 PMe₃, the Cu atom has moved 4.9 Å from its site. With 1 Cl and 2 PMe₃, a ligand is mainly bonded to a neighbouring Cu atom. In the surface with 1 Cl and 2 PMe₃ on its Cu atom and 1 H on its O atoms, the gap has all but closed in r²SCAN+rVV10, and the methods can differ much over that. Around the vacancy, 1 of the surface's own O has changed site. That state's energy includes this, on which the methods can differ much. In the surface without its Cu atom and with 1 H in its place, the gap has all but closed in r²SCAN+rVV10, and the methods can differ much over that. By a learned potential, the surface with 1 Cl and 2 PMe₃ on its Cu atom and 1 H on its O atoms is metastable by about 0.9 eV. In r²SCAN+rVV10 the vacancy can heal by 0.2 eV. RPBE, rev-vdW-DF2 and r²SCAN+rVV10 on a finer k-mesh are less sure here. Its own record lists a doubt.", "r²SCAN+rVV10": 3.25, "HSE06-D3(BJ)": 3.54, "rev-vdW-DF2": 2.71, "RPBE": 0.58}, {"member": "py", "note": "[Cu with 1 Cl and 2 py, 1 H] → [vacancy, 1 H] + CuCl(py)₂. In r²SCAN+rVV10 another spin of the surface lies within 0.3 eV, which the other methods didn't calculate and may prefer. With 1 Cl and 2 py, 1 of the surface's own O has changed site. That state's energy includes this, on which the methods can differ much. With 1 Cl and 2 py, the Cu atom has moved 3.2 Å from its site, and is already partly removed. In the surface with 1 Cl and 2 py on its Cu atom and 1 H on its O atoms, the gap has all but closed in r²SCAN+rVV10, and the methods can differ much over that. Around the vacancy, 1 of the surface's own O has changed site. That state's energy includes this, on which the methods can differ much. In the surface without its Cu atom and with 1 H in its place, the gap has all but closed in r²SCAN+rVV10, and the methods can differ much over that. In r²SCAN+rVV10 the vacancy can heal by 0.2 eV. RPBE and rev-vdW-DF2 are less sure here. Its own record lists a doubt.", "r²SCAN+rVV10": 3.75, "HSE06-D3(BJ)": 4.1, "rev-vdW-DF2": 3.13, "RPBE": 0.63}], "agreement": {"margin": 0.03, "all methods but RPBE": {"on_each_member's_sign": {"agree": 4, "disagree": 0}, "on_each_pair's_order": {"agree": 5, "disagree": 1}}, "all methods": {"on_each_member's_sign": {"agree": 4, "disagree": 0}, "on_each_pair's_order": {"agree": 2, "disagree": 4}}, "HSE06-D3(BJ) against r²SCAN+rVV10": {"on_each_member's_sign": {"agree": 4, "disagree": 0}, "on_each_pair's_order": {"agree": 6, "disagree": 0}, "mean_difference": 0.315, "mean_absolute_difference_as_percent_of_the_mean_size": 9.9, "mean_absolute_difference_in_changes_between_members_as_percent_of_their_mean_size": 17.0}, "rev-vdW-DF2 against r²SCAN+rVV10": {"on_each_member's_sign": {"agree": 4, "disagree": 0}, "on_each_pair's_order": {"agree": 5, "disagree": 1}, "mean_difference": -0.487, "mean_absolute_difference_as_percent_of_the_mean_size": 15.3, "mean_absolute_difference_in_changes_between_members_as_percent_of_their_mean_size": 34.3}, "RPBE against r²SCAN+rVV10": {"on_each_member's_sign": {"agree": 4, "disagree": 0}, "on_each_pair's_order": {"agree": 2, "disagree": 4}, "mean_difference": -2.17, "mean_absolute_difference_as_percent_of_the_mean_size": 67.9, "mean_absolute_difference_in_changes_between_members_as_percent_of_their_mean_size": 214.5}}}, {"quantity": "the energy of the whole removal from this site, in eV", "methods_and_checks": ["A model of a step in thermal atomic layer etching. Materials and reagents are varied systematically, so this pair needn't be a known or workable etch. Each value is the energy of its equation's right side less the left, so a large positive one is a very unfavourable step. What isn't in square brackets is a gas. Each gas is the one written molecule, though some would condense or form dimers, as those of Al and Ga do strongly. Plane-wave PAW DFT, with no zero-point terms. Learned potentials proposed the structures, r²SCAN+rVV10 converged them, and any other method is a single point on those. RPBE has no dispersion term, so can put a state that dispersion binds, as it does a large adsorbed molecule, far too high. This sort of step hasn't been checked against measurements on surfaces. With two or more ligands on the atom, one search alone can miss a far lower form. "], "members": [{"member": "CO", "note": "[surface] + HCl + 2 CO → [vacancy, 1 H] + CuCl(CO)₂. Around the vacancy, 1 of the surface's own O has changed site. That state's energy includes this, on which the methods can differ much. In the surface without its Cu atom and with 1 H in its place, the gap has all but closed in r²SCAN+rVV10, and the methods can differ much over that. In r²SCAN+rVV10 the vacancy can heal by 0.2 eV. RPBE and rev-vdW-DF2 are less sure here. Its own record lists a doubt.", "r²SCAN+rVV10": -1.22, "HSE06-D3(BJ)": 0.12, "rev-vdW-DF2": -1.16, "RPBE": -1.42}, {"member": "NH₃", "note": "[surface] + HCl + 2 NH₃ → [vacancy, 1 H] + CuCl(NH₃)₂. Around the vacancy, 1 of the surface's own O has changed site. That state's energy includes this, on which the methods can differ much. In the surface without its Cu atom and with 1 H in its place, the gap has all but closed in r²SCAN+rVV10, and the methods can differ much over that. In r²SCAN+rVV10 the vacancy can heal by 0.2 eV. RPBE and rev-vdW-DF2 are less sure here. Its own record lists a doubt.", "r²SCAN+rVV10": -0.71, "HSE06-D3(BJ)": 0.21, "rev-vdW-DF2": -0.71, "RPBE": -0.86}, {"member": "PMe₃", "note": "[surface] + HCl + 2 PMe₃ → [vacancy, 1 H] + CuCl(PMe₃)₂. Around the vacancy, 1 of the surface's own O has changed site. That state's energy includes this, on which the methods can differ much. In the surface without its Cu atom and with 1 H in its place, the gap has all but closed in r²SCAN+rVV10, and the methods can differ much over that. In r²SCAN+rVV10 the vacancy can heal by 0.2 eV. RPBE, rev-vdW-DF2 and r²SCAN+rVV10 on a finer k-mesh are less sure here. Its own record lists a doubt.", "r²SCAN+rVV10": -1.93, "HSE06-D3(BJ)": -0.89, "rev-vdW-DF2": -1.76, "RPBE": -1.78}, {"member": "py", "note": "[surface] + HCl + 2 pyridine → [vacancy, 1 H] + CuCl(py)₂. Around the vacancy, 1 of the surface's own O has changed site. That state's energy includes this, on which the methods can differ much. In the surface without its Cu atom and with 1 H in its place, the gap has all but closed in r²SCAN+rVV10, and the methods can differ much over that. In r²SCAN+rVV10 the vacancy can heal by 0.2 eV. RPBE and rev-vdW-DF2 are less sure here. Its own record lists a doubt.", "r²SCAN+rVV10": -1.07, "HSE06-D3(BJ)": 0.01, "rev-vdW-DF2": -1.05, "RPBE": -1.02}], "agreement": {"margin": 0.03, "all methods but RPBE": {"on_each_member's_sign": {"agree": 1, "disagree": 2, "too_close_to_tell": 1}, "on_each_pair's_order": {"agree": 5, "disagree": 1}}, "all methods": {"on_each_member's_sign": {"agree": 1, "disagree": 2, "too_close_to_tell": 1}, "on_each_pair's_order": {"agree": 5, "disagree": 1}}, "HSE06-D3(BJ) against r²SCAN+rVV10": {"on_each_member's_sign": {"agree": 1, "disagree": 2, "too_close_to_tell": 1}, "on_each_pair's_order": {"agree": 5, "disagree": 1}, "mean_difference": 1.09, "mean_absolute_difference_as_percent_of_the_mean_size": 88.8, "mean_absolute_difference_in_changes_between_members_as_percent_of_their_mean_size": 34.1}, "rev-vdW-DF2 against r²SCAN+rVV10": {"on_each_member's_sign": {"agree": 4, "disagree": 0}, "on_each_pair's_order": {"agree": 6, "disagree": 0}, "mean_difference": 0.0625, "mean_absolute_difference_as_percent_of_the_mean_size": 5.1, "mean_absolute_difference_in_changes_between_members_as_percent_of_their_mean_size": 14.4}, "RPBE against r²SCAN+rVV10": {"on_each_member's_sign": {"agree": 4, "disagree": 0}, "on_each_pair's_order": {"agree": 6, "disagree": 0}, "mean_difference": -0.0375, "mean_absolute_difference_as_percent_of_the_mean_size": 11.2, "mean_absolute_difference_in_changes_between_members_as_percent_of_their_mean_size": 32.8}}}, {"quantity": "the energy of the whole removal from the bulk crystal, in eV", "methods_and_checks": ["A model of a step in thermal atomic layer etching. Materials and reagents are varied systematically, so this pair needn't be a known or workable etch. Each value is the energy of its equation's right side less the left, so a large positive one is a very unfavourable step. What isn't in square brackets is a gas. Each gas is the one written molecule, though some would condense or form dimers, as those of Al and Ga do strongly. Plane-wave PAW DFT, with no zero-point terms. Learned potentials proposed the structures, r²SCAN+rVV10 converged them, and any other method is a single point on those. RPBE has no dispersion term, so can put a state that dispersion binds, as it does a large adsorbed molecule, far too high. This sort of step hasn't been checked against measurements on surfaces. With two or more ligands on the atom, one search alone can miss a far lower form. "], "members": [{"member": "CO", "note": "[Cu's share of the crystal] + HCl + 2 CO → CuCl(CO)₂ + 0.5 H₂O. Its own record lists a doubt.", "r²SCAN+rVV10": -0.93, "HSE06-D3(BJ)": -0.58, "rev-vdW-DF2": -0.96, "RPBE": -1.25}, {"member": "NH₃", "note": "[Cu's share of the crystal] + HCl + 2 NH₃ → CuCl(NH₃)₂ + 0.5 H₂O. Its own record lists a doubt.", "r²SCAN+rVV10": -0.42, "HSE06-D3(BJ)": -0.49, "rev-vdW-DF2": -0.51, "RPBE": -0.69}, {"member": "PMe₃", "note": "[Cu's share of the crystal] + HCl + 2 PMe₃ → CuCl(PMe₃)₂ + 0.5 H₂O. Its own record lists a doubt.", "r²SCAN+rVV10": -1.65, "HSE06-D3(BJ)": -1.59, "rev-vdW-DF2": -1.56, "RPBE": -1.62}, {"member": "py", "note": "[Cu's share of the crystal] + HCl + 2 pyridine → CuCl(py)₂ + 0.5 H₂O. Its own record lists a doubt.", "r²SCAN+rVV10": -0.78, "HSE06-D3(BJ)": -0.69, "rev-vdW-DF2": -0.85, "RPBE": -0.86}], "agreement": {"margin": 0.03, "all methods but RPBE": {"on_each_member's_sign": {"agree": 4, "disagree": 0}, "on_each_pair's_order": {"agree": 5, "disagree": 1}}, "all methods": {"on_each_member's_sign": {"agree": 4, "disagree": 0}, "on_each_pair's_order": {"agree": 5, "disagree": 1}}, "HSE06-D3(BJ) against r²SCAN+rVV10": {"on_each_member's_sign": {"agree": 4, "disagree": 0}, "on_each_pair's_order": {"agree": 5, "disagree": 1}, "mean_difference": 0.107, "mean_absolute_difference_as_percent_of_the_mean_size": 15.1, "mean_absolute_difference_in_changes_between_members_as_percent_of_their_mean_size": 33.6}, "rev-vdW-DF2 against r²SCAN+rVV10": {"on_each_member's_sign": {"agree": 4, "disagree": 0}, "on_each_pair's_order": {"agree": 6, "disagree": 0}, "mean_difference": -0.025, "mean_absolute_difference_as_percent_of_the_mean_size": 7.4, "mean_absolute_difference_in_changes_between_members_as_percent_of_their_mean_size": 15.1}, "RPBE against r²SCAN+rVV10": {"on_each_member's_sign": {"agree": 4, "disagree": 0}, "on_each_pair's_order": {"agree": 6, "disagree": 0}, "mean_difference": -0.16, "mean_absolute_difference_as_percent_of_the_mean_size": 18.5, "mean_absolute_difference_in_changes_between_members_as_percent_of_their_mean_size": 32.3}}}]}